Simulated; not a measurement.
{"material": "R-3c Fe₂O₃(10-11) on Fm-3m SrPo(100)", "family": "junctions of semiconductors and insulators", "design": {"substrate": "SrPo", "film": "Fe2O3", "fit": 1}, "method": "One abrupt interface between two stoichiometric slabs in vacuum, at 0 K, with the film strained to the substrate. Indices are on the axes of each space group's standard setting. Each crystal was relaxed beforehand in r²SCAN+rVV10 in VASP. The learned potential PET-MAD ranked its faces and endings, and with D3 chose the arrangement, and but for magnetic metals and some other magnets set the film's thinning and inner displacements and each slab's far face, which DFT holds as they are. r²SCAN+rVV10 in our DFT code (PAW, 480 eV, dipole correction) relaxed up to 6 Å on each side of the interface, and the same atoms of each slab alone, for up to three pairs of endings. The values are those of the pair with the highest work of separation less the cost of its two cuts, which is the potential's less what the bare slabs gain in DFT. Band edges are those of the unstrained bulk crystals in HSE06, plus any spin–orbit shift from r²SCAN in VASP, lined up by the atoms' potentials in each slab's middle, and followed to the interface along any field there.", "check_against_measurements": {"summary": "The valence offsets were compared with published measurements on 103 pairs, whatever face was measured, and the conduction offsets on 40, many of them derived from measured gaps. They were 0.91 and 0.93 eV off (root mean square). Half of the valence offsets were within 0.38 eV, but 19 missed by over 1 eV, and the worst by 3.9 eV. Sorted afterwards, those with a face that is said to be made neutral by a partly filled plane, or with a warning of a field, did no better than predicting no change, and those with a gap of over 6 eV were about 1.2 eV off. The work and the dipole are unchecked. About a fifth of the library was added after this comparison: most of its magnets, ordered alloys and semimetals, every crystal of over 24 atoms, and those with Pr, Nd or a noble gas.", "properties": {"valence offset": {"bar": "missed, with a mean error in a change of 0.92 eV, against a bar of 0.35 and 1.76 for predicting no change", "least_change_taken_as_resolved": "0.95 eV"}, "conduction offset": {"bar": "missed, with a mean error in a change of 0.70 eV, against a bar of 0.35 and 1.42 for predicting no change", "least_change_taken_as_resolved": "0.95 eV"}}}, "warnings": ["HSE06 can miss a magnet's gap by over 1 eV. It makes those of iron(III)'s and chromium(III)'s oxides too wide, and those of manganese(II)'s compounds too narrow.", "Nothing tests how far the two crystals would react in time, or whether this interface could be grown. Other faces, endings or oxygen contents can give very different values."], "caution": "Some of these results are doubtful; see the notes after them.", "substrate": {"formula": "SrPo", "space_group": "Fm-3m", "lattice_lengths_A": [6.816, 6.816, 6.816], "face": "(100)", "cells_in_the_ending": 1, "outer_planes_before_relaxing": "SrPo, SrPo at 3.4 Å", "on_the_relaxed_bare_face": "each element's outermost atom lies at a depth of 0.0 Å for Po and 0.2 Å for Sr", "hse06_gap_eV": 1.49, "r2scan_rvv10_gap_without_spin_orbit_coupling_eV": 1.92, "spin_orbit_coupling_included": true, "bare_ionisation_energy_eV": 3.98, "bare_electron_affinity_eV": 2.48}, "film": {"formula": "Fe2O3", "space_group": "R-3c", "lattice_lengths_A": [4.993, 4.993, 13.698], "face": "(10-11)", "cells_in_the_ending": 1, "outer_planes_before_relaxing": "O, Fe at 0.4 Å, O at 0.8 Å, Fe at 1.2 Å", "on_the_relaxed_bare_face": "each element's outermost atom lies at a depth of 0.0 Å for O and 0.7 Å for Fe", "space_group_note": "The group is that without the spins. The cell was relaxed in a magnetic order of lower symmetry.", "note": "The lattice lengths are the unstrained crystal's, and the bare levels the strained film's.", "hse06_gap_eV": 3.44, "r2scan_rvv10_gap_without_spin_orbit_coupling_eV": 1.54, "spin_orbit_coupling_included": false, "bare_ionisation_energy_eV": 7.57, "bare_electron_affinity_eV": 4.12}, "fit": "2 cells of Fe₂O₃(10-11) on 2 of SrPo(100), with [1-210] along [011], in 46.5 Å² and 134 atoms; the film is strained by +0.7% and −3.5% in the plane and +1.2% along its normal", "values": {"valence_offset_eV": -2.7, "conduction_offset_eV": -0.75, "work_of_separation_J_per_m2": 0.83, "shortest_distance_across_A": 2.44, "interface_dipole_eV": 0.9, "alignment": "staggered (type II), with the lower conduction edge in Fe₂O₃ and the higher valence edge in SrPo"}, "standard_errors": {}, "definitions": {"valence_offset_eV": "The film's valence edge less the substrate's.", "conduction_offset_eV": "The film's conduction edge less the substrate's.", "work_of_separation_J_per_m2": "The energy to part the interface into two relaxed slabs, with the film still strained.", "shortest_distance_across_A": "The shortest distance between an atom of the substrate and one of the film.", "interface_dipole_eV": "How far joining raises the film's levels against the substrate's, from where a common vacuum level puts them."}, "search": ["the learned potential PET-MAD, with D3's dispersion, relaxed 32 placings, and has a work of separation of 0.95 J/m² for this one", "SrPo ends, before relaxing and in one cell of its face, in SrPo, SrPo at 3.4 Å", "Fe₂O₃ ends, before relaxing and in one cell of its face, in O, Fe at 0.4 Å, O at 0.8 Å, Fe at 1.2 Å", "the potential has no spin, and was given Ga in place of Fe"], "other_endings": [], "bonding": "shortest distance across 2.44 Å (O–Sr, the film's atom first); contacts within 1.17 times their covalent radii and 0.7 Å of both atoms' shortest: O–Sr 4.3 per nm² at 2.44–2.47 Å, Fe–Po 2.2 per nm² at 2.97 Å", "magnetism": ["bulk Fe₂O₃ is antiferromagnetic, with 3.9 µB on Fe, which came lowest from 10 collinear starts in VASP's r²SCAN before it was relaxed, by 102 meV for each magnetic atom; longer and non-collinear orders weren't tried, and the real crystal's may differ", "in our DFT code's spheres, which differ from VASP's, its magnetic atoms nearest the interface have 3.4 to 3.5 µB on Fe, against 3.4 µB on Fe at the bare face; inside the slab they have 3.6 to 3.7 µB on Fe", "Fe₂O₃'s cells are counted as magnetic ones, and its slab's moments needn't cancel", "with spins started as in the bulk, the joined cell has 0.0 µB, and its parts 0.0"], "moments_of_the_structures_atoms_bohr_magnetons": [-0.0, -0.0, -0.0, -0.0, -0.0, -0.0, -0.0, -0.0, -0.01, -0.0, 0.0, -0.04, -0.0, -0.0, -0.0, -0.0, -0.0, -0.0, -0.0, -0.0, -0.0, -0.0, -0.0, -0.06, -0.02, 3.38, -0.12, -3.46, -0.01, 0.12, -3.62, 0.0, 3.59, 0.03, 0.03, 3.63, 0.02, -3.65, 0.0, -0.01, -3.64, 0.0, 3.65, 0.01, 0.01, 3.65, 0.0, -3.65, -0.01, -0.01, -3.65, 0.0, 3.65, 0.01, 0.01, 3.65, -0.0, -3.65, -0.01, -0.01, -3.65, -0.0, 3.65, -0.0, -0.0, 3.65, -0.0, -3.64, -0.03, -0.02, -3.64, 0.02, 3.56, -0.09, -0.0, 3.52, 0.2, -3.5, 0.05, -0.02, 3.38, -0.12, -3.46, -0.01, 0.12, -3.62, 0.0, 3.59, 0.03, 0.03, 3.63, 0.02, -3.65, 0.0, -0.01, -3.64, 0.0, 3.65, 0.01, 0.01, 3.65, 0.0, -3.65, -0.01, -0.01, -3.65, 0.0, 3.65, 0.01, 0.01, 3.65, 0.0, -3.65, -0.01, -0.01, -3.66, -0.0, 3.65, 0.01, 0.0, 3.65, -0.03, -3.65, -0.01, -0.03, -3.63, 0.01, 3.6, -0.05, -0.04, 3.49, 0.12, -3.38, 0.03], "structure": {"cell_A": [[4.819, 0.0, 0.0], [0.0, 9.639, 0.0], [0.0, 0.0, 56.0]], "symbols": "Sr Po Sr Po Sr Po Sr Po Sr Po Sr Po Sr Po Sr Po Sr Po Sr Po Sr Po Sr Po O Fe O Fe O O Fe O Fe O O Fe O Fe O O Fe O Fe O O Fe O Fe O O Fe O Fe O O Fe O Fe O O Fe O Fe O O Fe O Fe O O Fe O Fe O O Fe O Fe O O Fe O Fe O O Fe O Fe O O Fe O Fe O O Fe O Fe O O Fe O Fe O O Fe O Fe O O Fe O Fe O O Fe O Fe O O Fe O Fe O O Fe O Fe O O Fe O Fe O", "substrate_atoms": 24, "positions_from_the_learned_potential_A": [[2.4, 2.42, 7.14], [4.81, 4.83, 7.01], [4.82, 0.01, 10.43], [2.41, 2.41, 10.45], [2.41, 2.41, 13.82], [4.82, -0.0, 13.82], [0.0, 0.0, 17.23], [2.41, 2.41, 17.23], [2.41, 2.42, 20.67], [0.01, 0.03, 20.56], [0.1, 9.54, 23.98], [2.32, 2.37, 24.1], [2.4, 7.24, 7.14], [4.81, 0.01, 7.01], [4.82, 4.83, 10.43], [2.41, 7.23, 10.45], [2.41, 7.23, 13.82], [4.82, 4.82, 13.82], [-0.0, 4.82, 17.23], [2.41, 7.23, 17.23], [2.43, 7.21, 20.63], [0.01, 4.79, 20.58], [4.68, 4.81, 24.11], [2.47, 7.2, 23.87], [3.53, 2.15, 48.99], [2.07, 2.81, 48.21], [0.87, 4.21, 48.09], [1.82, 5.83, 47.76], [1.21, 1.29, 47.41], [2.92, 3.53, 46.64], [4.53, 4.43, 46.48], [3.5, 0.99, 45.97], [2.14, 2.35, 45.41], [0.44, 3.11, 45.17], [3.79, 5.39, 44.71], [4.52, 1.32, 44.32], [3.1, 2.7, 43.83], [4.53, 4.06, 43.48], [1.39, 4.85, 43.11], [0.46, 2.31, 42.61], [2.14, 3.1, 42.23], [3.62, 4.46, 41.81], [4.55, 0.99, 41.4], [2.87, 1.78, 41.02], [1.39, 4.06, 40.52], [4.53, 4.86, 40.14], [0.65, 1.39, 39.73], [2.12, 2.75, 39.31], [3.8, 3.54, 38.93], [2.87, 1.0, 38.43], [4.55, 1.79, 38.05], [1.21, 3.15, 37.64], [4.55, 4.5, 37.22], [2.87, 5.29, 36.84], [3.8, 2.76, 36.35], [2.12, 3.55, 35.97], [0.65, 4.9, 35.55], [4.53, 1.44, 35.13], [1.39, 2.23, 34.76], [2.87, 4.51, 34.26], [4.55, 5.3, 33.88], [3.62, 1.84, 33.46], [2.14, 3.19, 33.05], [0.46, 3.98, 32.67], [1.39, 1.44, 32.17], [4.52, 2.18, 31.8], [3.09, 3.56, 31.41], [4.55, 4.92, 31.02], [3.77, 0.9, 30.53], [0.46, 3.15, 30.11], [2.15, 3.91, 29.8], [3.55, 5.29, 29.38], [4.54, 1.88, 28.82], [2.97, 2.8, 28.51], [1.33, 4.95, 27.87], [1.76, 0.49, 27.49], [0.83, 2.11, 27.22], [2.17, 3.45, 26.89], [3.73, 4.31, 26.3], [1.12, 6.97, 48.99], [4.48, 7.63, 48.21], [3.28, 9.03, 48.09], [4.23, 1.01, 47.76], [3.62, 6.11, 47.41], [0.51, 8.35, 46.64], [2.12, 9.25, 46.48], [1.09, 5.81, 45.97], [4.55, 7.17, 45.41], [2.85, 7.93, 45.17], [1.38, 0.57, 44.71], [2.11, 6.14, 44.32], [0.69, 7.52, 43.83], [2.12, 8.88, 43.48], [3.8, 0.03, 43.11], [2.87, 7.13, 42.61], [4.55, 7.92, 42.23], [1.21, 9.28, 41.81], [2.14, 5.81, 41.4], [0.46, 6.6, 41.02], [3.8, 8.88, 40.52], [2.12, 0.04, 40.14], [3.05, 6.21, 39.73], [4.53, 7.57, 39.31], [1.39, 8.36, 38.93], [0.46, 5.82, 38.43], [2.14, 6.61, 38.05], [3.62, 7.97, 37.64], [2.14, 9.32, 37.22], [0.46, 0.47, 36.84], [1.39, 7.57, 36.35], [4.53, 8.37, 35.97], [3.05, 0.08, 35.55], [2.12, 6.26, 35.13], [3.8, 7.05, 34.76], [0.46, 9.33, 34.26], [2.14, 0.48, 33.88], [1.21, 6.66, 33.46], [4.55, 8.01, 33.05], [2.87, 8.8, 32.67], [3.8, 6.26, 32.17], [2.12, 7.01, 31.82], [0.69, 8.4, 31.43], [2.11, 0.13, 30.98], [1.38, 5.72, 30.55], [2.85, 8.0, 30.1], [4.55, 8.74, 29.87], [1.07, 0.44, 29.29], [2.12, 6.66, 28.86], [0.5, 7.56, 28.59], [3.54, 0.17, 27.81], [4.34, 5.33, 27.68], [3.22, 6.86, 27.27], [4.36, 8.28, 27.11], [0.91, 9.06, 26.23]], "relaxed_positions_A": [[2.4, 2.42, 7.14], [4.81, 4.83, 7.01], [4.82, 0.01, 10.43], [2.41, 2.41, 10.45], [2.41, 2.41, 13.82], [4.82, 0.0, 13.82], [0.0, 0.0, 17.23], [2.41, 2.41, 17.23], [2.43, 2.43, 20.63], [0.03, 0.03, 20.6], [0.14, 9.61, 23.97], [2.4, 2.38, 24.15], [2.4, 7.24, 7.14], [4.81, 0.01, 7.01], [4.82, 4.83, 10.43], [2.41, 7.23, 10.45], [2.41, 7.23, 13.82], [4.82, 4.82, 13.82], [0.0, 4.82, 17.23], [2.41, 7.23, 17.23], [2.45, 7.23, 20.64], [0.03, 4.81, 20.66], [4.74, 4.78, 24.13], [2.56, 7.24, 24.04], [3.5, 2.09, 49.02], [2.04, 2.75, 48.24], [0.84, 4.15, 48.12], [1.79, 5.77, 47.79], [1.18, 1.23, 47.44], [2.89, 3.47, 46.67], [4.5, 4.37, 46.51], [3.47, 0.93, 46.0], [2.11, 2.29, 45.44], [0.41, 3.05, 45.2], [3.76, 5.33, 44.74], [4.5, 1.26, 44.35], [3.07, 2.64, 43.86], [4.5, 4.0, 43.51], [1.36, 4.79, 43.14], [0.43, 2.25, 42.64], [2.11, 3.04, 42.26], [3.59, 4.4, 41.84], [4.52, 0.93, 41.43], [2.84, 1.72, 41.05], [1.36, 4.0, 40.55], [4.5, 4.8, 40.17], [0.62, 1.33, 39.76], [2.09, 2.69, 39.34], [3.77, 3.48, 38.96], [2.84, 0.94, 38.46], [4.52, 1.73, 38.08], [1.18, 3.09, 37.67], [4.52, 4.44, 37.25], [2.84, 5.23, 36.87], [3.77, 2.69, 36.38], [2.09, 3.49, 36.0], [0.62, 4.84, 35.58], [4.5, 1.38, 35.16], [1.36, 2.17, 34.79], [2.84, 4.45, 34.29], [4.52, 5.24, 33.91], [3.59, 1.78, 33.49], [2.11, 3.13, 33.08], [0.43, 3.92, 32.7], [1.36, 1.38, 32.2], [4.49, 2.13, 31.8], [3.02, 3.52, 31.42], [4.51, 4.89, 31.01], [3.75, 0.87, 30.55], [0.45, 3.1, 30.13], [2.12, 3.9, 29.77], [3.59, 5.27, 29.38], [4.55, 1.86, 28.8], [2.98, 2.76, 28.5], [1.34, 4.89, 27.94], [1.79, 0.56, 27.47], [0.84, 2.18, 27.23], [2.21, 3.5, 26.89], [3.76, 4.4, 26.37], [1.09, 6.91, 49.02], [4.45, 7.57, 48.24], [3.25, 8.97, 48.12], [4.2, 0.95, 47.79], [3.59, 6.05, 47.44], [0.48, 8.29, 46.67], [2.09, 9.19, 46.51], [1.06, 5.75, 46.0], [4.52, 7.11, 45.44], [2.82, 7.87, 45.2], [1.35, 0.51, 44.74], [2.09, 6.08, 44.35], [0.66, 7.46, 43.86], [2.09, 8.82, 43.51], [3.77, -0.03, 43.14], [2.84, 7.07, 42.64], [4.52, 7.86, 42.26], [1.18, 9.22, 41.84], [2.11, 5.75, 41.43], [0.43, 6.54, 41.05], [3.77, 8.82, 40.55], [2.09, -0.02, 40.17], [3.03, 6.15, 39.76], [4.5, 7.51, 39.34], [1.36, 8.3, 38.96], [0.43, 5.76, 38.46], [2.11, 6.55, 38.08], [3.59, 7.91, 37.67], [2.11, 9.26, 37.25], [0.43, 0.41, 36.87], [1.36, 7.51, 36.38], [4.5, 8.31, 36.0], [3.03, 0.02, 35.58], [2.09, 6.2, 35.16], [3.77, 6.99, 34.79], [0.43, 9.27, 34.29], [2.11, 0.42, 33.91], [1.18, 6.6, 33.49], [4.52, 7.95, 33.08], [2.84, 8.74, 32.7], [3.77, 6.2, 32.2], [2.09, 6.97, 31.81], [0.6, 8.35, 31.42], [2.07, 0.1, 30.96], [1.35, 5.69, 30.58], [2.82, 7.94, 30.12], [4.5, 8.72, 29.79], [1.11, 0.41, 29.27], [2.09, 6.65, 28.85], [0.46, 7.49, 28.5], [3.57, 0.12, 27.89], [4.39, 5.49, 27.7], [3.12, 6.93, 27.29], [4.28, 8.3, 26.96], [0.9, 9.14, 26.24]], "largest_force_eV_per_A": 0.074}, "notes_on_the_results": {"known_limit": "Our DFT code often warns that a k-mesh, which is shifted off Γ, lacks the crystal's symmetry. For 107 bulk crystals with that warning, the HSE06 gaps were within 0.1 eV of VASP's. Its effect on the slabs is untested. SrPo's gap here, which adds spin–orbit shifts from r²SCAN in VASP to HSE06's edges at a set of k-points, is probably wider than HSE06's own. "}, "run_times": ["structure search with the learned potential PET-MAD and D3 (134 atoms): 398 s on 16 vCPUs (Intel Xeon).", "r²SCAN+rVV10 potentials and edges of a bulk crystal in our DFT code (2 atoms): 3 s on 16 vCPUs (AMD EPYC).", "HSE06 band edges of a bulk crystal in our DFT code (2 atoms): 10 s on 16 vCPUs (AMD EPYC).", "r²SCAN+rVV10 potentials and edges of a bulk crystal in our DFT code (10 atoms): 8 s on 16 vCPUs (AMD EPYC).", "HSE06 band edges of a bulk crystal in our DFT code (10 atoms): 16 s on 16 vCPUs (AMD EPYC).", "r²SCAN+rVV10 relaxation of a slab in our DFT code, 3 runs (24 to 134 atoms): 102 to 4,241 s each on 16 vCPUs (AMD EPYC, Intel Xeon).", "r²SCAN+rVV10 single point of a slab in our DFT code (134 atoms): 1,207 s on 60 vCPUs (Intel Xeon).", "r²SCAN+rVV10 single point of a slab in our DFT code (24 atoms): 28 s on 16 vCPUs (AMD EPYC).", "r²SCAN+rVV10 relaxation of a slab in our DFT code (110 atoms): 486 s on 16 vCPUs (AMD EPYC).", "r²SCAN+rVV10 single point of a slab in our DFT code (110 atoms): 198 s on 16 vCPUs (Intel Xeon)."]}